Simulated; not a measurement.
{"material": "R-3m RbLuSe₂(0001) on I-42d CuInSe₂(101)", "family": "junctions of semiconductors and insulators", "design": {"substrate": "CuInSe2", "film": "RbLuSe2", "fit": 1}, "method": "One abrupt interface between two stoichiometric slabs in vacuum, at 0 K, with the film strained to the substrate. Indices are on the axes of each space group's standard setting. Each crystal was relaxed beforehand in r²SCAN+rVV10 in VASP. The learned potential PET-MAD ranked its faces and endings, and with D3 chose the arrangement, and but for magnetic metals and some other magnets set the film's thinning and inner displacements and each slab's far face, which DFT holds as they are. r²SCAN+rVV10 in our DFT code (PAW, 480 eV, dipole correction) relaxed up to 6 Å on each side of the interface, and the same atoms of each slab alone, for up to three pairs of endings. The values are those of the pair with the highest work of separation less the cost of its two cuts, which is the potential's less what the bare slabs gain in DFT. Band edges are those of the unstrained bulk crystals in HSE06, plus any spin–orbit shift from r²SCAN in VASP, lined up by the atoms' potentials in each slab's middle, and followed to the interface along any field there.", "check_against_measurements": {"summary": "The valence offsets were compared with published measurements on 103 pairs, whatever face was measured, and the conduction offsets on 40, many of them derived from measured gaps. They were 0.91 and 0.93 eV off (root mean square). Half of the valence offsets were within 0.38 eV, but 19 missed by over 1 eV, and the worst by 3.9 eV. Sorted afterwards, those with a face that is said to be made neutral by a partly filled plane, or with a warning of a field, did no better than predicting no change, and those with a gap of over 6 eV were about 1.2 eV off. The work and the dipole are unchecked. About a fifth of the library was added after this comparison: most of its magnets, ordered alloys and semimetals, every crystal of over 24 atoms, and those with Pr, Nd or a noble gas.", "properties": {"valence offset": {"bar": "missed, with a mean error in a change of 0.92 eV, against a bar of 0.35 and 1.76 for predicting no change", "least_change_taken_as_resolved": "0.95 eV"}, "conduction offset": {"bar": "missed, with a mean error in a change of 0.70 eV, against a bar of 0.35 and 1.42 for predicting no change", "least_change_taken_as_resolved": "0.95 eV"}}}, "known_limit": "Where our DFT code holds a lanthanide's 4f shell in the core, it uses pslibrary's PAW files with an added f projector. That projector was set by agreement with VASP, so a repeat in VASP isn't wholly independent. Our DFT code often warns that a k-mesh, which is shifted off Γ, lacks the crystal's symmetry. For 107 bulk crystals with that warning, the HSE06 gaps were within 0.1 eV of VASP's. Its effect on the slabs is untested.", "warnings": ["The 4f electrons of Lu are held in the core, as for a trivalent atom, by pslibrary's PAW files with an added f projector that was set by agreement with VASP.", "Nothing tests how far the two crystals would react in time, or whether this interface could be grown. Other faces, endings or oxygen contents can give very different values."], "caution": "Some of these results are doubtful; see the notes after them.", "substrate": {"formula": "CuInSe2", "space_group": "I-42d", "lattice_lengths_A": [5.786, 5.786, 11.613], "face": "(101)", "cells_in_the_ending": 1, "outer_planes_before_relaxing": "Se, In at 0.8 Å, Se at 1.5 Å, In at 2.1 Å", "on_the_relaxed_bare_face": "each element's outermost atom lies at a depth of 0.0 Å for Se, 1.4 Å for In and 3.2 Å for Cu", "hse06_gap_eV": 0.74, "r2scan_rvv10_gap_without_spin_orbit_coupling_eV": 0.03, "spin_orbit_coupling_included": true, "bare_ionisation_energy_eV": 5.65, "bare_electron_affinity_eV": 4.91}, "film": {"formula": "RbLuSe2", "space_group": "R-3m", "lattice_lengths_A": [4.111, 4.111, 23.668], "face": "(0001)", "cells_in_the_ending": 2, "outer_planes_before_relaxing": "Rb, Se₂ at 2.4 Å", "on_the_relaxed_bare_face": "each element's outermost atom lies at a depth of 0.0 Å for Rb, 2.1 Å for Se and 3.7 Å for Lu", "note": "The lattice lengths are the unstrained crystal's, and the bare levels the strained film's.", "hse06_gap_eV": 2.65, "r2scan_rvv10_gap_without_spin_orbit_coupling_eV": 2.34, "spin_orbit_coupling_included": true, "bare_ionisation_energy_eV": 1.36, "bare_electron_affinity_eV": -1.3}, "fit": "8 cells of RbLuSe₂(0001) on 3 of CuInSe₂(101), with [1-100] along [11-1], in 112.6 Å² and 216 atoms; the film is strained by −0.2% and −3.6% in the plane and +1.2% along its normal", "values": {"valence_offset_eV": 0.68, "conduction_offset_eV": 2.6, "work_of_separation_J_per_m2": 0.38, "shortest_distance_across_A": 3.35, "interface_dipole_eV": -3.61, "alignment": "staggered (type II), with the lower conduction edge in CuInSe₂ and the higher valence edge in RbLuSe₂"}, "standard_errors": {"valence_offset_eV": 0.2, "conduction_offset_eV": 0.2, "interface_dipole_eV": 0.2}, "definitions": {"valence_offset_eV": "The film's valence edge less the substrate's.", "conduction_offset_eV": "The film's conduction edge less the substrate's.", "work_of_separation_J_per_m2": "The energy to part the interface into two relaxed slabs, with the film still strained.", "shortest_distance_across_A": "The shortest distance between an atom of the substrate and one of the film.", "interface_dipole_eV": "How far joining raises the film's levels against the substrate's, from where a common vacuum level puts them.", "standard_errors": "Rough allowances for tied endings, a field in a slab, charge in r²SCAN's bands or a semimetal's gap on the k-mesh. They aren't statistical, and leave out the method's own error."}, "search": ["the learned potential PET-MAD, with D3's dispersion, relaxed 32 placings of 2 pairs of endings, and has a work of separation of 0.54 J/m² for this one", "CuInSe₂ ends, before relaxing and in one cell of its face, in Se, In at 0.8 Å, Se at 1.5 Å, In at 2.1 Å", "RbLuSe₂(0001) is made neutral by a partly filled outer plane, and ends, before relaxing and in 2 cells of its face, in Rb, Se₂ at 2.4 Å"], "other_endings": ["in the same DFT with CuInSe₂ ending in Cu, Se at 0.6 Å, Cu at 1.3 Å, Se at 1.8 Å, which ranks 0.04 J/m² behind: valence offset +1.10 eV, conduction offset +3.01 eV, dipole −3.13 eV and work of separation 0.33 J/m², with a bare ionisation energy of 5.58 eV for CuInSe₂ and Rb–Cu nearest across (its joined cell's furthest atom, of Rb, moved 2.56 Å; less sure, for charge in r²SCAN's own bands, states deep in a bare slab's gap, a rearranged joined cell and a rearranged bare slab)"], "bonding": "shortest distance across 3.35 Å (Rb–Se, the film's atom first); contacts within 1.17 times their covalent radii and 0.7 Å of both atoms' shortest: Rb–Se 8.0 per nm² at 3.35–3.94 Å, Rb–In 1.8 per nm² at 3.64–3.94 Å", "structure": {"cell_A": [[-2.893, 6.487, 0.0], [-14.465, -6.487, 0.0], [0.0, 0.0, 64.0]], "symbols": "Cu Se Cu Se In Se In Se Cu Se Cu Se In Se In Se Cu Se Cu Se In Se In Se Cu Se Cu Se In Se In Se Cu Se Cu Se In Se In Se Cu Se Cu Se In Se In Se Cu Se Cu Se In Se In Se Cu Se Cu Se In Se In Se Cu Se Cu Se In Se In Se Cu Se Cu Se In Se In Se Cu Se Cu Se In Se In Se Cu Se Cu Se In Se In Se Cu Se Cu Se In Se In Se Cu Se Cu Se In Se In Se Cu Se Cu Se In Se In Se Rb Se Se Lu Lu Se Se Rb Rb Se Se Lu Lu Se Se Rb Rb Se Se Lu Lu Se Se Rb Rb Se Se Lu Lu Se Se Rb Rb Se Se Lu Lu Se Se Rb Rb Se Se Lu Lu Se Se Rb Rb Se Se Lu Lu Se Se Rb Rb Se Se Lu Lu Se Se Rb Rb Se Se Lu Lu Se Se Rb Rb Se Se Lu Lu Se Se Rb Rb Se Se Lu Lu Se Se Rb Rb Se Se Lu Lu Se Se Rb", "substrate_atoms": 120, "positions_from_the_learned_potential_A": [[-5.79, 0.68, 7.49], [-9.96, 2.06, 6.72], [-5.49, 3.38, 8.09], [-4.48, 5.73, 8.27], [-8.8, 1.39, 8.91], [-7.14, 3.28, 9.73], [-5.81, -1.18, 10.31], [-10.12, 0.8, 11.12], [-5.79, 2.65, 11.61], [-4.51, 4.6, 12.26], [-8.68, 0.06, 12.9], [-7.23, 1.92, 13.39], [-5.79, -2.54, 14.2], [-4.16, -0.6, 14.85], [-5.79, 1.35, 15.49], [-4.34, 3.37, 16.3], [-2.89, -1.25, 16.79], [-7.41, 0.69, 17.44], [-8.68, 2.64, 18.08], [-7.23, 4.5, 18.57], [-5.79, 0.04, 19.38], [-9.95, 1.98, 20.02], [-5.79, 3.93, 20.67], [-1.45, -0.54, 21.48], [-8.68, 1.33, 21.97], [-7.41, 3.27, 22.61], [-5.79, -1.27, 23.26], [-10.13, 0.59, 23.75], [-5.79, 2.62, 24.56], [-4.16, 4.56, 25.2], [-8.68, 0.02, 25.85], [-7.25, 2.04, 26.66], [-5.7, -2.5, 27.19], [-4.53, -0.51, 27.83], [-5.9, 1.47, 28.62], [-10.24, 3.17, 28.8], [-2.78, -1.11, 29.74], [-7.02, 0.61, 30.62], [-8.1, 2.9, 30.17], [-4.29, -1.86, 31.74], [-14.46, -5.81, 7.49], [-4.18, 2.06, 6.72], [-14.17, -3.11, 8.09], [-13.16, -0.76, 8.27], [-3.01, 1.39, 8.91], [-15.82, -3.2, 9.73], [-2.91, 5.31, 10.31], [-4.33, 0.8, 11.12], [-14.47, -3.83, 11.61], [-13.19, -1.89, 12.26], [-2.89, 0.06, 12.9], [-1.45, 1.92, 13.39], [-2.89, 3.94, 14.2], [-15.74, -0.6, 14.85], [-14.47, -5.14, 15.49], [-13.02, -3.12, 16.3], [-14.47, -1.25, 16.79], [-1.62, 0.69, 17.44], [-2.89, 2.64, 18.08], [-15.91, -1.99, 18.57], [-14.47, -6.45, 19.38], [-4.16, 1.98, 20.02], [-14.47, -2.56, 20.67], [-13.02, -0.54, 21.48], [-2.89, 1.33, 21.97], [-1.62, 3.27, 22.61], [-2.89, 5.22, 23.26], [-4.34, 0.59, 23.75], [-14.47, -3.87, 24.56], [-12.84, -1.93, 25.2], [-2.89, 0.02, 25.85], [-1.46, 2.04, 26.62], [-2.92, 3.9, 27.15], [-16.05, -0.69, 27.79], [-14.54, -5.32, 28.39], [-4.36, 3.28, 28.92], [-14.59, -1.42, 29.85], [-1.26, 0.8, 30.39], [-3.13, 2.57, 31.28], [-15.85, -1.96, 31.95], [-11.57, 0.68, 7.49], [-12.86, -4.43, 6.72], [-8.38, -3.11, 8.09], [-7.37, -0.76, 8.27], [-11.69, -5.1, 8.91], [-10.03, -3.2, 9.73], [-11.59, -1.18, 10.31], [-13.01, -5.69, 11.12], [-8.68, -3.83, 11.61], [-7.41, -1.89, 12.26], [-14.47, 0.06, 12.9], [-13.02, 1.92, 13.39], [-11.57, -2.54, 14.2], [-9.95, -0.6, 14.85], [-11.57, 1.35, 15.49], [-7.23, -3.12, 16.3], [-8.68, -1.25, 16.79], [-13.19, 0.69, 17.44], [-11.57, -3.85, 18.08], [-10.13, -1.99, 18.57], [-11.57, 0.04, 19.38], [-12.84, -4.51, 20.02], [-8.68, -2.56, 20.67], [-7.23, -0.54, 21.48], [-11.57, -5.16, 21.97], [-10.3, -3.22, 22.61], [-11.57, -1.27, 23.26], [-15.91, 0.59, 23.75], [-8.68, -3.87, 24.56], [-7.06, -1.93, 25.2], [-14.47, 0.02, 25.85], [-10.14, -4.45, 26.65], [-11.54, -2.54, 27.18], [-10.29, -0.59, 27.81], [-11.76, 1.26, 28.56], [-13.13, -3.38, 28.78], [-8.63, -1.22, 29.73], [-12.78, 0.39, 30.55], [-11.06, -3.89, 30.14], [-10.07, -2.14, 31.66], [-5.44, 1.52, 57.28], [-4.49, -0.61, 55.13], [-4.14, 3.49, 55.13], [-6.44, 3.77, 53.56], [-3.17, 1.31, 53.56], [-5.48, 1.61, 51.99], [-2.22, -0.83, 51.98], [-4.17, 3.53, 49.6], [-4.53, -0.53, 49.6], [-3.2, 1.36, 47.16], [-6.46, 3.79, 47.16], [-2.24, -0.8, 45.6], [-5.5, 1.64, 45.6], [-4.18, 3.54, 44.05], [-4.54, -0.52, 44.05], [-6.46, 3.8, 41.61], [-3.21, 1.37, 41.61], [-5.52, 1.67, 39.29], [-2.27, -0.77, 39.3], [-4.54, -0.47, 37.65], [-4.19, 3.56, 37.67], [-6.5, 3.89, 36.17], [-3.19, 1.42, 36.14], [-5.54, 1.83, 33.82], [-1.82, 3.15, 57.28], [-0.88, 1.02, 55.13], [-14.99, -1.38, 55.13], [-2.82, 5.39, 53.56], [-14.02, -3.56, 53.56], [-1.87, 3.23, 51.99], [-13.07, -5.7, 51.98], [-15.02, -1.34, 49.6], [-0.92, 1.1, 49.6], [-14.05, -3.51, 47.16], [-2.84, 5.41, 47.16], [-13.09, -5.66, 45.6], [-1.88, 3.26, 45.6], [-15.03, -1.33, 44.05], [-0.92, 1.1, 44.05], [-2.85, 5.42, 41.61], [-14.06, -3.5, 41.61], [-1.9, 3.3, 39.3], [-13.1, -5.61, 39.3], [-0.94, 1.12, 37.71], [-15.05, -1.27, 37.68], [-2.87, 5.45, 36.2], [-14.11, -3.45, 36.17], [-0.45, 0.87, 33.66], [-12.67, -1.72, 57.28], [-11.72, -3.85, 55.13], [-11.38, 0.24, 55.13], [-13.67, 0.53, 53.56], [-10.41, -1.94, 53.56], [-12.72, -1.63, 51.99], [-9.46, -4.07, 51.98], [-11.4, 0.29, 49.6], [-11.77, -3.77, 49.6], [-10.44, -1.88, 47.16], [-13.69, 0.55, 47.16], [-9.48, -4.04, 45.6], [-12.73, -1.61, 45.6], [-11.41, 0.29, 44.05], [-11.77, -3.76, 44.05], [-13.7, 0.56, 41.61], [-10.44, -1.88, 41.61], [-12.74, -1.56, 39.29], [-9.5, -3.98, 39.28], [-11.8, -3.71, 37.66], [-11.45, 0.37, 37.67], [-13.75, 0.66, 36.15], [-10.5, -1.79, 36.14], [-12.98, -1.46, 33.79], [-9.05, -0.1, 57.28], [-8.11, -2.23, 55.13], [-7.76, 1.87, 55.13], [-10.06, 2.15, 53.56], [-6.79, -0.32, 53.56], [-9.1, -0.01, 51.99], [-5.84, -2.45, 51.98], [-7.79, 1.91, 49.6], [-8.15, -2.15, 49.6], [-6.82, -0.26, 47.16], [-10.08, 2.17, 47.16], [-5.86, -2.42, 45.6], [-9.12, 0.02, 45.6], [-7.79, 1.92, 44.05], [-8.15, -2.14, 44.05], [-10.08, 2.18, 41.61], [-6.82, -0.26, 41.61], [-9.14, 0.06, 39.28], [-5.89, -2.36, 39.28], [-8.18, -2.09, 37.65], [-7.83, 1.99, 37.68], [-10.12, 2.28, 36.15], [-6.85, -0.17, 36.15], [-9.14, 0.22, 33.84]], "relaxed_positions_A": [[-5.79, 0.68, 7.49], [-9.96, 2.06, 6.72], [-5.49, 3.38, 8.09], [-4.48, 5.73, 8.27], [-8.8, 1.39, 8.91], [-7.14, 3.28, 9.73], [-5.81, -1.18, 10.31], [-10.12, 0.8, 11.12], [-5.79, 2.65, 11.61], [-4.51, 4.6, 12.26], [-8.68, 0.06, 12.9], [-7.23, 1.92, 13.39], [-5.79, -2.54, 14.2], [-4.16, -0.6, 14.85], [-5.79, 1.35, 15.49], [-4.34, 3.37, 16.3], [-2.89, -1.25, 16.79], [-7.41, 0.69, 17.44], [-8.68, 2.64, 18.08], [-7.23, 4.5, 18.57], [-5.79, 0.04, 19.38], [-9.95, 1.98, 20.02], [-5.79, 3.93, 20.67], [-1.45, -0.54, 21.48], [-8.68, 1.33, 21.97], [-7.41, 3.27, 22.61], [-5.79, -1.27, 23.26], [-10.13, 0.59, 23.75], [-5.79, 2.62, 24.56], [-4.16, 4.56, 25.2], [-8.68, 0.02, 25.85], [-7.25, 2.04, 26.66], [-5.75, -2.53, 27.2], [-4.52, -0.55, 27.82], [-5.87, 1.41, 28.58], [-10.26, 3.15, 28.82], [-2.79, -1.13, 29.77], [-7.01, 0.59, 30.58], [-8.11, 2.88, 30.17], [-4.29, -1.9, 31.75], [-14.46, -5.81, 7.49], [-4.18, 2.06, 6.72], [-14.17, -3.11, 8.09], [-13.16, -0.76, 8.27], [-3.01, 1.39, 8.91], [-15.82, -3.2, 9.73], [-2.91, 5.31, 10.31], [-4.33, 0.8, 11.12], [-14.47, -3.83, 11.61], [-13.19, -1.89, 12.26], [-2.89, 0.06, 12.9], [-1.45, 1.92, 13.39], [-2.89, 3.94, 14.2], [-15.74, -0.6, 14.85], [-14.47, -5.14, 15.49], [-13.02, -3.12, 16.3], [-14.47, -1.25, 16.79], [-1.62, 0.69, 17.44], [-2.89, 2.64, 18.08], [-15.91, -1.99, 18.57], [-14.47, -6.45, 19.38], [-4.16, 1.98, 20.02], [-14.47, -2.56, 20.67], [-13.02, -0.54, 21.48], [-2.89, 1.33, 21.97], [-1.62, 3.27, 22.61], [-2.89, 5.22, 23.26], [-4.34, 0.59, 23.75], [-14.47, -3.87, 24.56], [-12.84, -1.93, 25.2], [-2.89, 0.02, 25.85], [-1.46, 2.04, 26.63], [-2.92, 3.89, 27.15], [-16.06, -0.69, 27.78], [-14.54, -5.31, 28.37], [-4.38, 3.25, 28.91], [-14.59, -1.39, 29.85], [-1.24, 0.77, 30.38], [-3.07, 2.59, 31.22], [-15.84, -1.95, 31.95], [-11.57, 0.68, 7.49], [-12.86, -4.43, 6.72], [-8.38, -3.11, 8.09], [-7.37, -0.76, 8.27], [-11.69, -5.1, 8.91], [-10.03, -3.2, 9.73], [-11.59, -1.18, 10.31], [-13.01, -5.69, 11.12], [-8.68, -3.83, 11.61], [-7.41, -1.89, 12.26], [-14.47, 0.06, 12.9], [-13.02, 1.92, 13.39], [-11.57, -2.54, 14.2], [-9.95, -0.6, 14.85], [-11.57, 1.35, 15.49], [-7.23, -3.12, 16.3], [-8.68, -1.25, 16.79], [-13.19, 0.69, 17.44], [-11.57, -3.85, 18.08], [-10.13, -1.99, 18.57], [-11.57, 0.04, 19.38], [-12.84, -4.51, 20.02], [-8.68, -2.56, 20.67], [-7.23, -0.54, 21.48], [-11.57, -5.16, 21.97], [-10.3, -3.22, 22.61], [-11.57, -1.27, 23.26], [-15.91, 0.59, 23.75], [-8.68, -3.87, 24.56], [-7.06, -1.93, 25.2], [-14.47, 0.02, 25.85], [-10.13, -4.45, 26.66], [-11.59, -2.57, 27.18], [-10.29, -0.64, 27.79], [-11.73, 1.2, 28.52], [-13.13, -3.38, 28.82], [-8.66, -1.22, 29.76], [-12.76, 0.4, 30.52], [-11.09, -3.89, 30.24], [-10.04, -2.15, 31.73], [-5.43, 1.54, 57.38], [-4.48, -0.59, 55.22], [-4.13, 3.5, 55.23], [-6.43, 3.79, 53.66], [-3.16, 1.32, 53.66], [-5.47, 1.63, 52.09], [-2.21, -0.81, 52.08], [-4.16, 3.55, 49.69], [-4.52, -0.51, 49.69], [-3.19, 1.38, 47.25], [-6.45, 3.81, 47.25], [-2.23, -0.78, 45.7], [-5.49, 1.65, 45.7], [-4.17, 3.55, 44.15], [-4.53, -0.5, 44.15], [-6.45, 3.82, 41.71], [-3.2, 1.38, 41.71], [-5.51, 1.68, 39.27], [-2.26, -0.77, 39.29], [-4.54, -0.46, 37.67], [-4.19, 3.58, 37.69], [-6.49, 3.9, 36.17], [-3.18, 1.45, 36.15], [-5.49, 1.84, 33.83], [-1.81, 3.16, 57.38], [-0.87, 1.03, 55.22], [-14.98, -1.36, 55.23], [-2.81, 5.41, 53.66], [-14.01, -3.54, 53.66], [-1.86, 3.25, 52.09], [-13.06, -5.68, 52.08], [-15.01, -1.32, 49.69], [-0.91, 1.11, 49.69], [-14.04, -3.49, 47.25], [-2.83, 5.43, 47.25], [-13.08, -5.65, 45.7], [-1.87, 3.28, 45.7], [-15.02, -1.31, 44.15], [-0.91, 1.12, 44.15], [-2.84, 5.44, 41.71], [-14.05, -3.48, 41.71], [-1.89, 3.3, 39.29], [-13.08, -5.6, 39.29], [-0.93, 1.14, 37.75], [-15.04, -1.27, 37.7], [-2.86, 5.48, 36.21], [-14.11, -3.43, 36.19], [-0.53, 0.92, 33.71], [-12.66, -1.7, 57.38], [-11.71, -3.83, 55.22], [-11.37, 0.26, 55.23], [-13.66, 0.54, 53.66], [-10.4, -1.92, 53.66], [-12.71, -1.62, 52.09], [-9.45, -4.06, 52.08], [-11.39, 0.3, 49.69], [-11.76, -3.75, 49.69], [-10.43, -1.87, 47.25], [-13.68, 0.56, 47.25], [-9.47, -4.02, 45.7], [-12.72, -1.59, 45.7], [-11.4, 0.31, 44.15], [-11.76, -3.74, 44.15], [-13.68, 0.57, 41.71], [-10.43, -1.86, 41.71], [-12.73, -1.55, 39.27], [-9.49, -3.96, 39.26], [-11.79, -3.69, 37.68], [-11.44, 0.38, 37.68], [-13.76, 0.67, 36.16], [-10.49, -1.77, 36.14], [-12.96, -1.44, 33.82], [-9.04, -0.08, 57.38], [-8.1, -2.21, 55.22], [-7.75, 1.88, 55.23], [-10.05, 2.17, 53.66], [-6.78, -0.3, 53.66], [-9.09, 0.0, 52.09], [-5.83, -2.44, 52.08], [-7.78, 1.92, 49.69], [-8.14, -2.13, 49.69], [-6.81, -0.25, 47.25], [-10.07, 2.19, 47.25], [-5.85, -2.4, 45.7], [-9.11, 0.03, 45.7], [-7.78, 1.93, 44.15], [-8.14, -2.12, 44.15], [-10.07, 2.19, 41.71], [-6.81, -0.24, 41.71], [-9.13, 0.08, 39.26], [-5.88, -2.35, 39.26], [-8.18, -2.06, 37.66], [-7.82, 2.0, 37.69], [-10.12, 2.31, 36.16], [-6.84, -0.15, 36.16], [-9.14, 0.27, 33.86]], "largest_force_eV_per_A": 0.047}, "notes_on_the_results": {"warnings": ["r²SCAN all but closes CuInSe₂'s gap, so its edges are less sure.", "In the slab of RbLuSe₂, the elements' potentials have shifted from the bulk's by amounts that differ by 0.26 eV, and their mean places its edges.", "Alone, the slab of RbLuSe₂ has states deep in its gap, as a face that isn't fully reconstructed does. Its bare levels, the dipole and the work may therefore be far from a real surface's, and so may the line-up where the crystals hardly bond.", "In r²SCAN's narrower gaps the two crystals' bands overlap, so charge that passes between them may make the offsets too small.", "The joined cell has rearranged, moving an atom of Rb in RbLuSe₂ by 2.7 Å, and another search could end elsewhere.", "Alone, the slab of RbLuSe₂ has rearranged, moving an atom of Rb by 2.5 Å, much as in the joined cell. Its bare levels are that slab's, and the work is measured against it."]}, "run_times": ["structure search with the learned potential PET-MAD and D3 (216 atoms): 484 s on 16 vCPUs (AMD EPYC).", "r²SCAN+rVV10 potentials and edges of a bulk crystal in our DFT code (8 atoms): 10 s on 16 vCPUs (AMD EPYC).", "HSE06 band edges of a bulk crystal in our DFT code (8 atoms): 13 s on 16 vCPUs (AMD EPYC).", "r²SCAN+rVV10 potentials and edges of a bulk crystal in our DFT code (4 atoms): 6 s on 16 vCPUs (AMD EPYC).", "HSE06 band edges of a bulk crystal in our DFT code (4 atoms): 39 s on 16 vCPUs (AMD EPYC).", "r²SCAN+rVV10 relaxation of a slab in our DFT code, 2 runs (216 atoms): 3,985 to 5,351 s each on 60 vCPUs (AMD EPYC).", "r²SCAN+rVV10 single point of a slab in our DFT code, 2 runs (216 atoms): 1,550 to 2,367 s each on 60 vCPUs (AMD EPYC).", "r²SCAN+rVV10 relaxation of a slab in our DFT code, 2 runs (120 atoms): 151 to 404 s each on 16 vCPUs (AMD EPYC, Intel Xeon).", "r²SCAN+rVV10 single point of a slab in our DFT code, 2 runs (120 atoms): 196 to 315 s each on 16 vCPUs (AMD EPYC, Intel Xeon).", "r²SCAN+rVV10 relaxation of a slab in our DFT code (96 atoms): 1,416 s on 16 vCPUs (Intel Xeon).", "r²SCAN+rVV10 single point of a slab in our DFT code (96 atoms): 481 s on 16 vCPUs (AMD EPYC)."]}